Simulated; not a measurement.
{"formula": "Na2Hg(SO4)2", "space_group": "C2/c", "property": "effective masses", "method": {"name": "r²SCAN without spin–orbit coupling or phonons, as the bare bands' conductivity masses, averaged over each edge's carriers at 300 K", "program": "The DFT code and BoltzTraP2 26.3.1", "known_error": "In our tests against HSE06 with spin–orbit coupling, r²SCAN's mean masses were 8% off for the electrons of 12 semiconductors and 13% off for the holes of nine, which were mostly too light."}, "notes": ["A carrier's mass is the harmonic mean over directions.", "The distance to the next band is the least at one k-point, among the states within 0.1 eV of the edge.", "Spin–orbit coupling on its heavy atoms can change the masses markedly.", "Coordinates of k are in the reciprocal axes of the conventional cell.", "The remaining notes are on the crystal's structure and ground state.", "The gap in r²SCAN is typically 20 to 30% too narrow, by our tests."], "structure": {"cell": {"a": 10.006, "b": 8.318, "c": 8.688, "beta": 112.84}, "sites": [["Na", "8f", 0.1368, 0.0607, 0.4422], ["Hg", "4e", 0, 0.5613, 0.25], ["S", "8f", 0.1957, 0.2834, 0.1956], ["O", "8f", 0.123, 0.1276, 0.139], ["O", "8f", 0.1522, 0.4053, 0.0622], ["O", "8f", 0.1433, 0.2321, 0.7333], ["O", "8f", 0.1567, 0.3417, 0.3368]], "relaxed_in": "r²SCAN", "starting_structure": "a guess, made by putting other elements into another crystal's structure, and relaxing or resizing it with learned potentials"}, "values": {"electron_mass_mₑ": 0.7, "electron_masses_by_direction_mₑ": {"at 3° from the normal to the bc plane": 0.49, "along b": 0.82, "at 3° from c": 0.97}, "electron_density_of_states_mass_mₑ": 0.71, "effective_density_of_conduction_states_at_300_K_per_cm3": 1.5e+19, "conduction_bottom_at": "Γ", "distance_to_the_next_conduction_band_eV": 0.76, "hole_mass_mₑ": 2.2, "hole_masses_by_direction_mₑ": {"at 11° from a": 1.1, "along b": 2.5, "at 11° from the normal to the ab plane": 8.9}, "hole_density_of_states_mass_mₑ": 3.6, "effective_density_of_valence_states_at_300_K_per_cm3": 1.7e+20, "valence_top_at": "near k = (0.93, 0, −0.73)", "distance_to_the_next_valence_band_eV": 0.0}, "ground_state": {"method": "r²SCAN", "program": "dft", "energy_above_hull_meV_per_atom": 0, "magnetic_order": "none"}, "run_times": {"this_property": ["r²SCAN single point with band energies, 6 runs (26 atoms, 32 k-points): from 9 s (bands at 54 k-points) to 55 s (bands at 294 k-points) on 16 vCPUs, summing to 2.8 min.", "r²SCAN single point with band energies (26 atoms, 32 k-points, bands at 1 k-point): 14 s on 4 vCPUs (Intel Xeon).", "BoltzTraP2, band interpolation and Boltzmann transport (26 atoms, 3 bands, 613 irreducible k-points): 23 s on 4 vCPUs (Intel Xeon).", "Together these used 48 vCPU-minutes."]}}